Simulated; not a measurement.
{"reaction": "Ru(CH3)Cp(CO) + HCl → RuH(CH3)CpCl(CO)", "what": "Oxidative addition in the gas: the metal inserts into the Cl–H bond of HCl.", "abbreviations": {"Cp": "cyclopentadienyl, C5H5"}, "about": "One reaction of two uncharged molecules in the gas. The first is a precursor for atomic layer or chemical vapour deposition, a fragment of one or the product of its earlier exchanges, and the other a co-reactant, etchant, by-product or radical that it may meet. Such reactions run where doses overlap, and are only analogues of those on a surface. The reaction was listed by rule, so the same pair may react faster in another way, and its molecules may never have been made. Each is taken as a monomer, though some, such as BH3 and many of Al's, dimerise. Formulas show which atoms are joined, and no multiple bonds.", "method": {"program": "PySCF 2.15.1, in Gaussian basis sets with density fitting. Elements beyond Kr have scalar-relativistic core potentials, and lighter ones no relativity.", "search": "The learned potential OrbMol-v2 searched each molecule's shapes, conformers and spins. It sought the path from random guesses with the bonds half made, and by drawing the free molecules together, and followed each saddle down on both sides. Isomers of one complex are taken to interconvert freely.", "structures": "The lowest few forms of each molecule and the lowest path's saddles were relaxed in ωB97X-D3(BJ), in def2-TZVP with def2-SVP on C and H. So were that path's intermediates, and the reactants' complex and the deepest one where the potential binds them by over 34 kJ/mol, in one whole spin. That functional also gave the harmonic vibrations (by finite differences), the dipoles, the Mayer bond orders and the Hirshfeld charges, whose free atoms are spherical, spin-restricted Hartree–Fock ones.", "energies": "Single points on those structures in def2-TZVPD, with no counterpoise correction. ωB97M-V is the main method, and each molecule has the spin that is lowest in it. Open shells are unrestricted, and so is a singlet saddle, pair's complex or molecule with a partly filled d shell, where ωB97X-D3(BJ) finds that lower. Those states were tested for stability only in that functional, from which the others start. The d⁰ molecules of Cr, Ru and Os were tested too, unless a doubt says otherwise, but are taken as open shells only where all four functionals prefer that by 8 kJ/mol or more, since exact exchange favours it. Other singlet molecules are restricted and untested. r²SCAN has no exact exchange, and usually puts barriers too low. Spin–orbit coupling is left out, but for the levels of free O, OH and halogen atoms, which are from separate first-order PBE0 runs in our DFT code.", "CCSD(T)": "On restricted Hartree–Fock orbitals with a frozen core, in def2-TZVPP, plus MP2's change on going to def2-QZVPP. It isn't extrapolated to a complete basis. Transition metals' outer s and p shells, and the d shells of Ga to Br and In to I, are correlated in these valence bases with no counterpoise correction, which overbinds their saddles and complexes (by up to 26 kJ/mol, or 39%, in a few tests in MP2).", "thermal_terms": "Ideal gases at 1 bar, of rigid rotors with unscaled harmonic vibrations, each in one conformer. The entropy of modes under about 100 cm⁻¹ is damped by Grimme's formula. All the methods share these terms.", "rates": "Transition-state theory from the free reactants over each saddle, with Eckart's tunnelling. That is in series with their meeting, as hard spheres 5 Å across, and with the products' parting, by detailed balance with such a meeting (or for a single product, with its falling apart at kT/h). They're forward rates, in the limit of high pressure, with any complex in a steady state. An error of 10 kJ/mol changes one eightfold at 300 °C. The shared entropies' error can be tenfold too, and isn't in the spread."}, "known_errors": ["Against measurements on small molecules, ωB97M-V missed three of our five marks. Its reaction enthalpies are off by 7 kJ/mol on average (8%) in 27 cases with no transition metal, which passed, and by 20 (24%) in 14 with one, which missed. Its 16 rates of abstraction are off threefold on average, which passed. Its 12 other rates are off twentyfold, and their changes between like cases by 106%, which missed. The worst are its only two of transition metals: Ti(NMe2)4 with NH3 is ten million times too slow, for no known reason, and Fe(CO)4 with H2, which changes spin, 20,000 times too fast. Its 20 activation energies are off by 7 kJ/mol (42%), which missed. In that order CCSD(T), which lacks that Ti case, is off by 6%, 16%, elevenfold, eightfold and 21%. Four more cases have no calculated rate. Nearly all the rates are of silanes and germanes, and none is of Mo, W, Ru, Rh or Ir, nor of an exchange between centres, a silylation, an addition to an oxo or a transfer of O.", "In 47 random cases with a rate, most of them small, a separate search from other random starts gave one over ten times higher in 1 (2%), by 300,000 times, and over ten times lower in 2.", "DFT refines only the potential's lowest saddle for a stage, unless that fails. "], "molecules": {"Ru(CH3)Cp(CO)": {"spin": "singlet", "charges_e": ["Ru +0.32"], "dipole_D": 2.62, "symmetry_number": 1}, "HCl": {"spin": "singlet", "reacting_bonds": ["Cl–H 1.28 Å, order 0.99"], "charges_e": ["Cl -0.13"], "dipole_D": 1.26, "symmetry_number": 1}, "RuH(CH3)CpCl(CO)": {"spin": "singlet", "reacting_bonds": ["Ru–Cl 2.37 Å, order 0.86", "Ru–H 1.57 Å, order 0.77"], "charges_e": ["Ru +0.38"], "dipole_D": 5.9, "symmetry_number": 1}}, "the_parted_bond_in_the_product": "Cl–H 2.41 Å, order 0.00", "reaction_enthalpy_at_298_K_kJ_mol": {"ωB97M-V": -92.8, "PW6B95-D3(BJ)": -89.6, "PBE0-D3(BJ)": -98.7, "r²SCAN-D4": -111.5, "CCSD(T)": -101.5, "range": "21.9 kJ/mol, 22% of their mean size", "signs": "agree"}, "of_which_zero_point_kJ_mol": 16.1, "reaction_entropy_at_298_K_J_mol_K": -161.5, "ωB97M-V_reaction_free_energy_at_1_bar_kJ_mol": {"100 °C": -32.5, "200 °C": -16.3, "300 °C": -0.2, "400 °C": 15.9}, "paths": [{"whole_spin": "singlet", "tries": 80, "path": "The lowest found. A lower one may exist.", "stages": [{"no_barrier": "On the potential the free reactants can fall together into the product with no barrier. ωB97X-D3(BJ) single points at 18 places on that approach, from +6 to -112 kJ/mol over those molecules in their lowest spins, show none over 4 kJ/mol, though one between two of them wouldn't show, and that functional and basis tend to bind more than ωB97M-V does."}], "lowest_complexes_found": [{"what": "the reactants' complex", "enthalpy_over_the_free_reactants_at_298_K_kJ_mol": {"ωB97M-V": -49.0, "PW6B95-D3(BJ)": -44.6, "PBE0-D3(BJ)": -49.7, "r²SCAN-D4": -49.6, "range": "5.1 kJ/mol, 11% of their mean size", "signs": "agree"}, "entropy_at_298_K_J_mol_K": -140.4, "parting": ["Cl–H 1.29 Å, order 0.93"], "forming": ["Ru–Cl 2.43 Å, order 0.44", "Ru–H 2.98 Å, order 0.00"], "charge_on_the_first_reactants_atoms_e": -0.18}]}], "rates": {"no_saddle": "The methods enter only by the reaction's free energy, so their agreement says nothing of the rate's error.", "°C": [100, 200, 300, 400], "log10_rate_constant_cm3_per_molecule_and_s": {"hard spheres": [-9.4, -9.4, -9.3, -9.3]}, "ωB97M-V_log10_chance_per_collision": [0.0, 0.0, 0.0, 0.0], "ωB97M-V_limited_at_300_°C_by": "the reactants' meeting, so this is only a ceiling, and the need to line up can make the real rate far lower"}, "doubts": ["A single product has to lose its energy in collisions, so at a reactor's low pressure the rate can be far lower, or the product may fall apart in another way.", "Some of these results are doubtful; see the notes after them."], "notes_on_the_results": {"doubts": ["In ωB97X-D3(BJ) RuH(CH3)CpCl(CO) has a singlet form at least 68 kJ/mol lower, in which a new C–H bond has formed, so it may not last."]}, "run_times": ["search over shapes, conformers and spins, with the learned potential OrbMol-v2, 3 runs (2 to 19 atoms): 10 to 171 s each on 4 vCPUs (AMD EPYC).", "ωB97X-D3(BJ) relaxations and vibrations, and single points in four functionals, in PySCF, 2 runs (17 to 19 atoms): 2,009 to 3,862 s each on 8 vCPUs (AMD EPYC).", "ωB97X-D3(BJ) relaxations and vibrations, and single points in four functionals, in PySCF (2 atoms): 8 s on 4 vCPUs (AMD EPYC).", "search for a reaction's path, with the learned potential OrbMol-v2 (19 atoms): 558 s on 16 vCPUs (AMD EPYC).", "ωB97X-D3(BJ) single points along a path, in PySCF (19 atoms): 543 s on 8 vCPUs (Intel Xeon).", "ωB97X-D3(BJ) relaxation of a complex, its vibrations, and single points in four functionals, in PySCF (19 atoms): 1,596 s on 8 vCPUs (AMD EPYC).", "CCSD(T) in a triple-zeta basis, and MP2 in that and a quadruple-zeta one, in PySCF, 2 runs (17 to 19 atoms): 4,527 to 7,757 s each on 32 vCPUs (AMD EPYC).", "CCSD(T) in a triple-zeta basis, and MP2 in that and a quadruple-zeta one, in PySCF (2 atoms): 4 s on 4 vCPUs (AMD EPYC)."]}